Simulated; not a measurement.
{"formula": "RaOs2F12", "space_group": "P-1", "property": "Bader charges", "method": {"name": "r²SCAN+rVV10, with Bader's analysis of the density", "program": "our DFT code", "known_error": "In our tests on over 100 crystals, our DFT code's and VASP's mean charges of an element differed by 0.01 e in the median, and by about 0.3 e at most, in perchlorates, where our DFT code's match a calculation with all the electrons."}, "notes": ["Sites are numbered by element in the order of the structure's list, and are given only where an element's atoms differ by 0.05 e or more.", "A Bader charge is not an oxidation state: in a salt it's usually smaller, and in an alloy it also counts how the atoms share the space.", "Our own script averages the atoms' charges, and gives any maximum of the density on a bond between two like atoms of a non-metal or metalloid to those atoms.", "The values leave out spin–orbit coupling.", "The remaining notes are on the crystal's structure and ground state.", "Nearly all the compounds of Ra from which the hull is built are copies of like elements' compounds, so a missing competing phase is likelier than usual.", "Without a U, the gap in r²SCAN+rVV10 of a compound with moments on an open d shell can be several times too narrow.", "With spin–orbit coupling a gap in r²SCAN+rVV10 is usually too narrow, so it needn't be nearer the real one than the gap without.", "The magnetic orders were compared without spin–orbit coupling, which is strong on Os, and can change which is lowest.", "r²SCAN+rVV10 can choose the wrong magnetic order, or give one to a crystal that really has none."], "caution": "The crystal's structure or ground state is in some doubt; see the notes after the results.", "values": {"mean_charges_e": {"Ra": 1.82, "Os": 2.75, "F": -0.61}, "charges_of_unlike_sites_e": {"F1": -0.6, "F2": -0.54, "F3": -0.69, "F4": -0.63, "F5": -0.52, "F6": -0.68}, "mean_basin_volumes_Å3": {"Ra": 26.1, "Os": 10.3, "F": 13.8}}, "structure": {"cell": {"a": 4.975, "b": 4.976, "c": 8.872, "alpha": 92.98, "beta": 102.15, "gamma": 96.65}, "sites": [["Ra", "1a", 0, 0, 0], ["Os", "2i", 0.314, 0.394, 0.7205], ["F", "2i", 0.0305, 0.8262, 0.3082], ["F", "2i", 0.1595, 0.675, 0.621], ["F", "2i", 0.2265, 0.5346, 0.9106], ["F", "2i", 0.3338, 0.3918, 0.2245], ["F", "2i", 0.3953, 0.2421, 0.5446], ["F", "2i", 0.464, 0.112, 0.8432]], "relaxed_in": "r²SCAN+rVV10", "starting_structure": "a guess, made by putting other elements into another crystal's structure, with its cell estimated from like compounds, by learned potentials and a fit to DFT's volumes"}, "ground_state": {"method": "r²SCAN+rVV10", "program": "our DFT code", "energy_above_hull_meV_per_atom": 0, "magnetic_order": "antiferromagnetic"}, "notes_on_the_results": {"notes": ["The remaining notes are on the crystal's structure and ground state.", "The crystal's relaxation moved far from the starting structure.", "The crystal's relaxation began in space group P1 with 15 atoms in the primitive cell, and ended within 0.03 Å of the higher symmetry of space group P-1.", "The ground state's band edges weren't searched for again with spin–orbit coupling, so its gap with that may be too wide."]}, "run_times": {"this_property": ["Our DFT code, r²SCAN+rVV10 single point with Bader charges (30 atoms, 96 k-points, spin-polarised): 63 s on 16 vCPUs (Intel Xeon)."]}}